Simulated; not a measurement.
{"subject": "Segregation of Cl to the Σ9 (221)[1-10] symmetric tilt boundary of Mo (bcc)", "series": ["Guests at the Σ9 (221)[1-10] symmetric tilt boundary of Mo (bcc), in which the guest changes", "Cl at the grain boundaries of Mo (bcc), in which the boundary changes", "Cl at the Σ9 (221)[1-10] symmetric tilt boundary of bcc metals, in which the host changes"], "method": "Plane-wave PAW r²SCAN, at a cutoff of 450 eV, with no spin–orbit coupling, zero-point energy or entropy. The periodic cell has 144 sites and one guest for every 0.89 nm² of the boundary, 9.5 Å from its images. Its size is fixed, and its second boundary, whose atoms are held, is 12.9 Å away. The learned potential PET-MAD proposed forms at the boundary from 78 starts. r²SCAN relaxed 9 of those forms, mostly the likeliest to be lowest. The perfect crystal, in a cell of 128 sites, was searched likewise. The starts had the guest both on sites and in holes, and an atom that it replaces goes to the perfect crystal. A guest beside a vacancy wasn't tried, and a large one may lie lower there. Relaxations ran to 0.015 eV/Å, looser than the program's default, on 4 k-points with a Gaussian smearing of 0.25 eV. Each energy is a single point on 26 k-points, at a smearing of 0.15 eV, with a search for lower electronic states, extrapolated to no smearing. In those the program solves a few k-points and interpolates to the rest, which isn't its default, and the search's trials take a coarser mesh. The other cells' meshes are about as dense. The other methods are such single points on r²SCAN's lowest structures, scaled to their own volume of Mo: PBEsol (390 eV, lengths × 0.9932) and RPBE (390 eV, lengths × 1.008). Neighbours are an element's atoms up to 1.25 times as far as its nearest. A segregation energy is a form's energy less that of the guest's lowest form in the perfect crystal, so a negative one means that the boundary binds it. Whether the guest would dissolve or precipitate isn't tested.", "known_errors": "In our tests on 14 cases in metals, twice the area moved the lowest segregation energy by 0.04 eV on average (6% of the mean size, and at most 0.20 eV), and the change in the work of separation by 0.05 eV on average (5% of the mean size, and at most 0.39 eV). Harder searches on other potentials found a form over 0.05 eV lower, in the bulk or at the boundary, in none of 40 random cases, and on the faces in 1 of 40.", "lab_check": "This sort missed its lab check, of segregation energies in metals. Differences between guests' enthalpies in one metal were off by 0.43 eV, or 139% of their measured size. The median of three of our higher-energy boundaries stood for a polycrystal. Ours is the lowest site's energy at 0 K, while a measurement is made hot, and averages over many sites.", "clean_boundary": {"method": "r²SCAN", "crystal": "bcc", "sigma": 9, "disorientation_deg": 38.94, "energy_J_m2": 2.258, "excess_volume_A": 0.25, "work_of_separation_J_m2": 4.32, "roomiest_hole_radius_A": 2.11, "roomiest_hole_radius_in_the_bulk_A": 1.76, "repeat_in_coincidence_cells": 1, "found_by": "A search of 2,427 trials on interatomic potentials, ranked by the learned PET-MAD, varied the grains' slide, the boundary's number of atoms and its repeat, at the crystal's composition. r²SCAN relaxed the lowest candidates, and this is the lowest of those that ended soundly, or the simplest that ties with it. Another form lies within 3% of its energy."}, "doubts": ["Some of these results are doubtful; see the notes after them."], "in_the_perfect_crystal": [{"form": "in place of Mo", "r²SCAN": {"site_without_the_guest": {"neighbours": "14 Mo at a mean 2.91 Å", "Voronoi_volume_A3": 15.6}, "guest_off_that_site_A": 0.47, "guest_to_neighbours_A": {"Mo": [2.49, 2.49, 2.49, 2.49, 2.77, 3.04, 3.05, 3.05, 3.05]}, "guest_Voronoi_volume_A3": 15.7, "largest_move_of_the_host_A": 0.09, "guest_Bader_charge_e": -0.8}}], "at_the_boundary": [{"form": "in place of Mo, 0.5 Å from the plane (the tightest site)", "such_places_per_nm2": 3.36, "r²SCAN": {"site_without_the_guest": {"neighbours": "10 Mo at a mean 2.74 Å", "Voronoi_volume_A3": 14.9}, "guest_off_that_site_A": 0.73, "guest_to_neighbours_A": {"Mo": [2.41, 2.42, 2.45, 2.5, 2.52, 2.6, 2.62]}, "guest_Voronoi_volume_A3": 14.6, "largest_move_of_the_host_A": 0.17, "guest_Bader_charge_e": -0.93, "segregation_energy_eV": -2.37}}, {"form": "interstitial, 1.7 Å from the plane", "such_places_per_nm2": 6.72, "r²SCAN": {"nearest_site_of_the_clean_cell_A": 1.42, "guest_to_neighbours_A": {"Mo": [2.42, 2.43, 2.45, 2.45, 2.62, 2.88]}, "guest_Voronoi_volume_A3": 15.9, "largest_move_of_the_host_A": 1.24, "guest_Bader_charge_e": -0.84, "segregation_energy_eV": -2.31}}, {"form": "in place of Mo, 1.9 Å from the plane", "such_places_per_nm2": 3.36, "r²SCAN": {"site_without_the_guest": {"neighbours": "7 Mo at a mean 2.68 Å", "Voronoi_volume_A3": 16.2}, "guest_off_that_site_A": 0.65, "guest_to_neighbours_A": {"Mo": [2.38, 2.4, 2.4, 2.43, 2.47]}, "guest_Voronoi_volume_A3": 16.3, "largest_move_of_the_host_A": 0.45, "guest_Bader_charge_e": -0.85, "segregation_energy_eV": -2.31}}, {"form": "interstitial, 1.6 Å from the plane", "such_places_per_nm2": 3.36, "r²SCAN": {"nearest_site_of_the_clean_cell_A": 1.08, "guest_to_neighbours_A": {"Mo": [2.29, 2.33, 2.36, 2.38, 2.39]}, "guest_Voronoi_volume_A3": 15.0, "largest_move_of_the_host_A": 1.38, "guest_Bader_charge_e": -0.88, "segregation_energy_eV": -2.2}}, {"form": "in place of Mo, 1.6 Å from the plane", "such_places_per_nm2": 3.36, "r²SCAN": {"site_without_the_guest": {"neighbours": "11 Mo at a mean 2.80 Å", "Voronoi_volume_A3": 15.4}, "guest_off_that_site_A": 1.1, "guest_to_neighbours_A": {"Mo": [2.45, 2.48, 2.53, 2.53, 2.64, 2.73, 3.06]}, "guest_Voronoi_volume_A3": 16.8, "largest_move_of_the_host_A": 1.11, "guest_Bader_charge_e": -0.81, "segregation_energy_eV": -2.17}}, {"form": "interstitial, 0.6 Å from the plane", "such_places_per_nm2": 3.36, "r²SCAN": {"nearest_site_of_the_clean_cell_A": 1.74, "guest_to_neighbours_A": {"Mo": [2.27, 2.3, 2.33, 2.36, 2.36]}, "guest_Voronoi_volume_A3": 14.8, "largest_move_of_the_host_A": 0.54, "guest_Bader_charge_e": -0.89, "segregation_energy_eV": -2.06}}, {"form": "in place of Mo, 0.6 Å from the plane (the roomiest site)", "such_places_per_nm2": 3.36, "r²SCAN": {"site_without_the_guest": {"neighbours": "13 Mo at a mean 3.01 Å", "Voronoi_volume_A3": 18.6}, "guest_off_that_site_A": 1.12, "guest_to_neighbours_A": {"Mo": [2.53, 2.58, 2.63, 2.63, 2.65, 2.66]}, "guest_Voronoi_volume_A3": 19.2, "largest_move_of_the_host_A": 0.23, "guest_Bader_charge_e": -0.73, "segregation_energy_eV": -2.0}}], "lowest_form": {"segregation_energy_eV": {"r²SCAN": -2.37, "PBEsol": -2.07}, "agreement": "The methods agree on the sign. In r²SCAN and PBEsol the boundary binds the guest. They span 0.30 eV, or 13% of the largest."}, "cohesion": {"method": "The cell is parted at the weakest cut that was found for the clean boundary (others may be as weak) by 13 Å of vacuum, with a dipole correction, and relaxed. The change in the work of separation is the guest's energy on the faces less that in its lowest form at the boundary (Rice and Wang's measure), so a positive one strengthens it and a negative one embrittles it. This is ideal brittle parting, with no plasticity, and it matters only as far as the guest gathers there. r²SCAN relaxed 4 of the potential's forms on the faces. Some places that would also draw an added Mo atom out of the perfect crystal aren't counted for an added guest.", "lab_check": "This sort passed its lab check, of the sign of a guest's effect on cohesion in metals. Most of those measurements are loose, and the size of the change is unchecked.", "with_the_guest_in_its_lowest_form_on_or_just_under_either_face": {"form": "1.1 Å beyond the outermost plane of a face, with one Mo site left empty 2.0 Å away", "r²SCAN": {"site_without_the_guest": {"neighbours": "6 Mo at a mean 2.74 Å"}, "guest_off_that_site_A": 1.96, "guest_to_neighbours_A": {"Mo": [2.46, 2.74, 2.75]}, "largest_move_of_the_host_A": 0.06, "guest_Bader_charge_e": -0.67, "change_in_work_function_eV": 0.11, "segregation_energy_eV": -6.63}, "change_in_work_of_separation_eV_per_guest": {"r²SCAN": -4.25, "PBEsol": -3.89}, "at_this_coverage": {"r²SCAN": {"J_m2": -0.76, "percent_of_the_clean_work": -17.6}}, "agreement": "The methods agree on the sign. In r²SCAN and PBEsol it lowers the work of separation of the boundary. They span 0.36 eV, or 8% of the largest."}, "with_the_guest_left_where_that_cut_finds_it": {"form": "1.5 Å beyond the outermost plane of a face, with one Mo site left empty on the other face", "r²SCAN": {"site_without_the_guest": {"neighbours": "6 Mo at a mean 2.73 Å"}, "guest_to_neighbours_A": {"Mo": [2.49, 2.58, 2.75]}, "largest_move_of_the_host_A": 0.13, "guest_Bader_charge_e": -0.67, "change_in_work_function_eV": 0.08, "segregation_energy_eV": -6.35}, "change_in_work_of_separation_eV_per_guest": {"r²SCAN": -3.98, "PBEsol": -3.68}, "at_this_coverage": {"r²SCAN": {"J_m2": -0.71, "percent_of_the_clean_work": -16.5}}, "agreement": "The methods agree on the sign. In r²SCAN and PBEsol it lowers the work of this parting, which isn't the easiest. They span 0.30 eV, or 8% of the largest."}}, "structure": {"about": "The lowest form at the boundary, relaxed in r²SCAN, in Å, from the guest outwards. The boundary is normal to z.", "cell": [[6.684, 6.684, 0.0], [-6.684, 6.684, 0.0], [0.0, 0.0, 25.712]], "atoms": "Cl 0.00 0.00 0.00; Mo -0.70 0.88 -2.13; Mo -0.74 -1.88 1.33; Mo 1.66 -0.69 -1.65; Mo 1.62 -0.42 1.85; Mo 1.59 1.95 0.08; Mo -0.69 1.16 2.22; Mo -0.65 -2.20 -1.26; Mo -2.88 -0.70 -1.50; Mo -2.90 -0.38 1.78; Mo -2.91 1.88 0.09; Mo -0.69 3.42 0.51; Mo 1.62 -3.32 0.51; Mo 3.81 0.36 0.04; Mo 1.57 2.35 -2.68; Mo -0.65 -1.34 -3.73; Mo -0.67 -1.11 3.88; Mo 1.56 2.61 2.76; Mo -2.94 -3.29 0.49; Mo 3.80 -1.89 1.32; Mo 1.56 -2.60 3.33; Mo 1.57 0.12 -4.24; Mo 3.80 -2.13 -1.26; Mo -2.85 2.34 -2.65; Mo 3.83 0.95 -2.30; Mo 1.58 -2.85 -3.20; Mo 3.80 1.17 2.36; Mo 1.56 0.38 4.38; Mo -2.88 2.60 2.76; Mo -0.67 -4.80 0.08; Mo -0.67 -4.07 2.77; Mo 1.59 4.55 -1.26; Mo -0.64 3.84 -3.16; Mo -0.64 1.62 -4.76; Mo -2.85 0.12 -4.23; Mo -2.86 -2.84 -3.17; Mo -2.90 -2.59 3.33; Mo -0.64 -4.31 -2.70; Mo -5.12 0.37 0.04; Mo 1.55 4.81 1.31; Mo -2.88 0.38 4.38; Mo -0.66 1.86 4.87; Mo -0.66 4.08 3.32; Mo 3.83 -1.37 -3.75; Mo 3.79 -1.12 3.90; Mo -5.09 0.94 -2.29; Mo -5.13 1.17 2.37; Mo -0.64 6.01 -1.56; Mo 6.01 -0.39 1.81; Mo 1.58 3.09 -5.30; Mo 3.81 1.62 -4.80; Mo 1.59 -2.09 -5.83; Mo -0.64 -0.61 -6.34; Mo -0.66 -3.33 5.44; Mo 1.56 -1.85 5.96; Mo -0.64 -3.59 -5.32; Mo -5.09 -1.36 -3.73; Mo 3.80 1.87 4.91; Mo -5.11 -1.12 3.88; Mo -0.66 -0.36 6.49; Mo 1.56 3.35 5.44; Mo -2.86 3.08 -5.30; Mo -2.87 -2.09 -5.83; Mo -2.89 -1.85 5.96; Mo -2.89 3.35 5.43; Mo 1.57 -4.81 4.91; Mo 1.58 0.88 -6.89; Mo 1.59 -5.07 -4.80; Mo 1.57 1.13 7.01; Mo 6.05 0.11 -4.26; Mo 3.81 -0.62 -6.35; Mo -0.64 4.59 -5.82; Mo 6.02 0.37 4.40; Mo -2.87 0.88 -6.88; Mo 3.79 -0.36 6.50; Mo -2.88 1.12 7.01; Mo -0.66 4.83 5.96; Mo -0.64 2.36 -7.40; Mo -0.66 2.62 7.54; Mo -5.09 -0.61 -6.35; Mo -5.11 -0.36 6.49; Mo -0.64 -2.83 -7.94; Mo -0.66 -2.59 8.05; Mo 3.81 2.36 -7.41; Mo 1.57 -4.07 7.53; Mo 1.58 -1.34 -8.45; Mo 1.59 -4.32 -7.41; Mo 1.57 -1.09 8.60; Mo 3.80 2.62 7.54; Mo 1.58 3.85 -7.94; Mo -0.66 -5.56 7.02; Mo -0.65 0.16 -8.96; Mo -2.87 -1.34 -8.45; Mo -0.64 -5.80 -6.89; Mo -2.88 -1.09 8.60; Mo -0.66 0.38 9.11; Mo 1.57 4.09 8.05; Mo 3.82 -2.84 -7.94; Mo 3.80 -2.59 8.05; Mo 3.81 0.16 -8.96; Mo 1.58 1.63 -9.52; Mo 3.80 0.38 9.11; Mo 1.57 1.86 9.67; Mo -0.64 5.34 -8.45; Mo -2.88 1.63 -9.52; Mo -2.88 1.86 9.68; Mo -0.66 5.59 8.60; Mo -5.10 0.16 -8.96; Mo -5.11 0.38 9.11; Mo -0.65 3.11 -10.08; Mo -0.65 3.35 10.16; Mo -0.65 -2.12 -10.49; Mo -0.65 -1.91 10.57; Mo -0.65 -5.05 -9.53; Mo 1.57 -3.34 10.16; Mo 1.58 -3.57 -10.08; Mo -0.65 -4.82 9.68; Mo -2.88 -3.57 -10.08; Mo -2.88 -3.34 10.16; Mo 1.58 -0.56 -11.05; Mo 3.81 -2.12 -10.49; Mo 3.81 -1.91 10.57; Mo 1.58 -0.30 11.29; Mo -2.88 -0.56 -11.05; Mo 1.58 4.56 -10.49; Mo -0.65 0.96 -11.55; Mo -2.88 -0.30 11.29; Mo -0.65 1.18 11.59; Mo 1.58 4.77 10.57; Mo 3.81 0.96 -11.55; Mo 3.81 1.18 11.59; Mo 6.04 -0.56 -11.05; Mo -5.11 0.96 -11.55; Mo 1.58 2.37 -12.36; Mo -5.11 1.18 11.59; Mo 6.03 -0.30 11.29; Mo -0.65 -1.29 -12.81; Mo -2.88 2.37 -12.36; Mo -0.65 -4.32 -12.36; Mo 1.58 -2.81 -12.78; Mo -0.65 3.88 -12.78; Mo -2.88 -2.80 -12.78; Mo 3.81 -1.29 -12.81; Mo -5.11 -1.29 -12.81"}, "notes_on_the_results": {"doubts": ["In RPBE, at the boundary, there's no value. Another form or spin state lies over 0.05 eV below r²SCAN's lowest there, in that method."]}, "run_times": ["relaxations with the learned potential PET-MAD, which propose the guest's sites, 3 runs (128 to 144 atoms): 167 to 446 s each on 16 vCPUs (AMD EPYC).", "r²SCAN relaxation, 21 runs (128 to 145 atoms): 177 to 1,302 s each on 8 vCPUs (AMD EPYC, Intel Xeon).", "r²SCAN single point, with a search for lower electronic states, in the DFT code, 2 runs (128 to 144 atoms): 340 to 1,186 s each on 16 vCPUs (AMD EPYC).", "r²SCAN single point, with a search for lower electronic states, in the DFT code (128 atoms): 35 s on one H100.", "PBEsol stresses of the perfect crystal, for its lattice, in the DFT code (1 atoms): 5 s on 16 vCPUs (AMD EPYC).", "PBEsol single point, with a search for lower electronic states, in the DFT code, 7 runs (128 to 144 atoms): 23 to 37 s each on one H200.", "RPBE stresses of the perfect crystal, for its lattice, in the DFT code (1 atoms): 4 s on 16 vCPUs (AMD EPYC).", "RPBE single point, with a search for lower electronic states, in the DFT code (128 atoms): 24 s on one H100.", "RPBE single point, with a search for lower electronic states, in the DFT code, 6 runs (128 to 144 atoms): 22 to 50 s each on one H200.", "r²SCAN single point, with a search for lower electronic states, in the DFT code, 10 runs (144 to 145 atoms): 37 to 68 s each on one H200.", "r²SCAN relaxation, in which at least one calculation stopped for want of memory: 480 s on 8 vCPUs (AMD EPYC).", "r²SCAN relaxation, 6 runs (144 to 145 atoms): 15 to 29 s each on one H200."]}